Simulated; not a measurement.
{"reaction": "ScBr3 + SiH2Cl2 → Sc(SiHCl2)Br2 + HBr", "what": "Silylation in the gas: the SiHCl2 of SiH2Cl2 takes the place of Br on Sc, and that leaves with its H.", "about": "One reaction of two uncharged molecules in the gas. The first is a precursor for atomic layer or chemical vapour deposition, a fragment of one or the product of its earlier exchanges, and the other a co-reactant, etchant, by-product or radical that it may meet. Such reactions run where doses overlap, and are only analogues of those on a surface. The reaction was listed by rule, so the same pair may react faster in another way, and its molecules may never have been made. Each is taken as a monomer, though some, such as BH3 and many of Al's, dimerise. Formulas show which atoms are joined, and no multiple bonds.", "method": {"program": "PySCF 2.15.1, in Gaussian basis sets with density fitting. Elements beyond Kr have scalar-relativistic core potentials, and lighter ones no relativity.", "search": "The learned potential OrbMol-v2 searched each molecule's shapes, conformers and spins. It sought the path from random guesses with the bonds half made, and by drawing the free molecules together, and followed each saddle down on both sides. Isomers of one complex are taken to interconvert freely.", "structures": "The lowest few forms of each molecule and the lowest path's saddles were relaxed in ωB97X-D3(BJ), in def2-TZVP with def2-SVP on C and H. So were that path's intermediates, and the reactants' complex and the deepest one where the potential binds them by over 34 kJ/mol, in one whole spin. That functional also gave the harmonic vibrations (by finite differences), the dipoles, the Mayer bond orders and the Hirshfeld charges, whose free atoms are spherical, spin-restricted Hartree–Fock ones.", "energies": "Single points on those structures in def2-TZVPD, with no counterpoise correction. ωB97M-V is the main method, and each molecule has the spin that is lowest in it. Open shells are unrestricted, and so is a singlet saddle, pair's complex or molecule with a partly filled d shell, where ωB97X-D3(BJ) finds that lower. Those states were tested for stability only in that functional, from which the others start. The d⁰ molecules of Cr, Ru and Os were tested too, unless a doubt says otherwise, but are taken as open shells only where all four functionals prefer that by 8 kJ/mol or more, since exact exchange favours it. Other singlet molecules are restricted and untested. r²SCAN has no exact exchange, and usually puts barriers too low. Spin–orbit coupling is left out, but for the levels of free O, OH and halogen atoms, which are from separate first-order PBE0 runs in our DFT code.", "CCSD(T)": "On restricted Hartree–Fock orbitals with a frozen core, in def2-TZVPP, plus MP2's change on going to def2-QZVPP. It isn't extrapolated to a complete basis. Transition metals' outer s and p shells, and the d shells of Ga to Br and In to I, are correlated in these valence bases with no counterpoise correction, which overbinds their saddles and complexes (by up to 26 kJ/mol, or 39%, in a few tests in MP2).", "thermal_terms": "Ideal gases at 1 bar, of rigid rotors with unscaled harmonic vibrations, each in one conformer. The entropy of modes under about 100 cm⁻¹ is damped by Grimme's formula. All the methods share these terms.", "rates": "Transition-state theory from the free reactants over each saddle, with Eckart's tunnelling. That is in series with their meeting, as hard spheres 5 Å across, and with the products' parting, by detailed balance with such a meeting (or for a single product, with its falling apart at kT/h). They're forward rates, in the limit of high pressure, with any complex in a steady state. An error of 10 kJ/mol changes one eightfold at 300 °C. The shared entropies' error can be tenfold too, and isn't in the spread."}, "known_errors": ["Against measurements on small molecules, ωB97M-V missed three of our five marks. Its reaction enthalpies are off by 7 kJ/mol on average (8%) in 27 cases with no transition metal, which passed, and by 20 (24%) in 14 with one, which missed. Its 16 rates of abstraction are off threefold on average, which passed. Its 12 other rates are off twentyfold, and their changes between like cases by 106%, which missed. The worst are its only two of transition metals: Ti(NMe2)4 with NH3 is ten million times too slow, for no known reason, and Fe(CO)4 with H2, which changes spin, 20,000 times too fast. Its 20 activation energies are off by 7 kJ/mol (42%), which missed. In that order CCSD(T), which lacks that Ti case, is off by 6%, 16%, elevenfold, eightfold and 21%. Four more cases have no calculated rate. Nearly all the rates are of silanes and germanes, and none is of Mo, W, Ru, Rh or Ir, nor of an exchange between centres, a silylation, an addition to an oxo or a transfer of O.", "In 47 random cases with a rate, most of them small, a separate search from other random starts gave one over ten times higher in 1 (2%), by 300,000 times, and over ten times lower in 2.", "DFT refines only the potential's lowest saddle for a stage, unless that fails. "], "molecules": {"ScBr3": {"spin": "singlet", "reacting_bonds": ["Sc–Br 2.41 Å, order 1.12"], "charges_e": ["Sc +0.59"], "dipole_D": 0.01, "symmetry_number": 6}, "SiH2Cl2": {"spin": "singlet", "reacting_bonds": ["H–Si 1.47 Å, order 0.94"], "dipole_D": 1.23, "symmetry_number": 2}, "Sc(SiHCl2)Br2": {"spin": "singlet", "reacting_bonds": ["Sc–Si 2.61 Å, order 0.73"], "charges_e": ["Sc +0.43"], "dipole_D": 1.89, "symmetry_number": 1}, "HBr": {"spin": "singlet", "reacting_bonds": ["H–Br 1.42 Å, order 0.99"], "dipole_D": 0.95, "symmetry_number": 1}}, "reaction_enthalpy_at_298_K_kJ_mol": {"ωB97M-V": 151.1, "PW6B95-D3(BJ)": 147.2, "PBE0-D3(BJ)": 145.7, "r²SCAN-D4": 154.2, "CCSD(T)": 153.4, "range": "8.5 kJ/mol, 6% of their mean size", "signs": "agree"}, "of_which_zero_point_kJ_mol": -7.9, "reaction_entropy_at_298_K_J_mol_K": -2.6, "ωB97M-V_reaction_free_energy_at_1_bar_kJ_mol": {"100 °C": 152.5, "200 °C": 153.1, "300 °C": 153.7, "400 °C": 154.3}, "paths": [{"whole_spin": "singlet", "tries": 64, "path": "The lowest found. A lower one may exist.", "stages": [{"no_barrier": "On the potential the free products can fall together into the reactants' complex with no barrier. ωB97X-D3(BJ) single points at 19 places on that approach, from +1 to -243 kJ/mol over those molecules in their lowest spins, show none over 4 kJ/mol, though one between two of them wouldn't show, and that functional and basis tend to bind more than ωB97M-V does."}], "lowest_complexes_found": [{"what": "the reactants' complex", "enthalpy_over_the_free_reactants_at_298_K_kJ_mol": {"ωB97M-V": -67.9, "PW6B95-D3(BJ)": -69.5, "PBE0-D3(BJ)": -69.1, "r²SCAN-D4": -65.8, "range": "3.7 kJ/mol, 5% of their mean size", "signs": "agree"}, "entropy_at_298_K_J_mol_K": -152.2, "parting": ["Sc–Br 2.44 Å, order 0.99", "H–Si 1.47 Å, order 0.95"], "forming": ["Sc–Si 3.55 Å, order 0.02", "H–Br 3.18 Å, order 0.00"], "other_bonds_between_the_two": ["Sc–Cl 2.56 Å, order 0.42"], "charge_on_the_first_reactants_atoms_e": -0.25}]}], "rates": {"no_saddle": "The methods enter only by the reaction's free energy, so their agreement says nothing of the rate's error.", "°C": [100, 200, 300, 400], "log10_rate_constant_cm3_per_molecule_and_s": {"ωB97M-V": [-30.9, -26.4, -23.5, -21.4], "PW6B95-D3(BJ)": [-30.4, -26.0, -23.1, -21.1], "PBE0-D3(BJ)": [-30.1, -25.8, -23.0, -21.0], "r²SCAN-D4": [-31.3, -26.8, -23.8, -21.6], "CCSD(T)": [-31.2, -26.7, -23.7, -21.6], "range": [1.2, 1.0, 0.8, 0.6]}, "ωB97M-V_log10_chance_per_collision": [-21.3, -16.9, -14.0, -11.9], "ωB97M-V_limited_at_300_°C_by": "the products' parting, so this is only a ceiling, and the need to line up can make the real rate far lower"}, "notes_on_the_results": {"doubts": ["In the product an atom bridges the metal and a Si (Si–Cl 2.28 Å, order 0.70), which its formula doesn't show."]}, "run_times": ["search over shapes, conformers and spins, with the learned potential OrbMol-v2, 4 runs (2 to 7 atoms): 13 to 37 s each on 4 vCPUs (AMD EPYC, Intel Xeon).", "ωB97X-D3(BJ) relaxations and vibrations, and single points in four functionals, in PySCF, 3 runs (4 to 7 atoms): 132 to 558 s each on 8 vCPUs (AMD EPYC).", "ωB97X-D3(BJ) relaxations and vibrations, and single points in four functionals, in PySCF, 2 runs (2 to 5 atoms): 10 to 66 s each on 4 vCPUs (AMD EPYC).", "search for a reaction's path, with the learned potential OrbMol-v2 (9 atoms): 134 s on 16 vCPUs (Intel Xeon).", "ωB97X-D3(BJ) single points along a path, in PySCF (9 atoms): 275 s on 16 vCPUs (AMD EPYC).", "ωB97X-D3(BJ) relaxation of a complex, its vibrations, and single points in four functionals, in PySCF (9 atoms): 1,017 s on 16 vCPUs (AMD EPYC).", "CCSD(T) in a triple-zeta basis, and MP2 in that and a quadruple-zeta one, in PySCF (4 atoms): 346 s on 8 vCPUs (AMD EPYC).", "CCSD(T) in a triple-zeta basis, and MP2 in that and a quadruple-zeta one, in PySCF, 2 runs (2 to 5 atoms): 6 to 63 s each on 4 vCPUs (AMD EPYC).", "search for forms with a further donor on the metal, with the learned potential OrbMol-v2 (7 atoms): 19 s on 8 vCPUs (AMD EPYC).", "CCSD(T) in a triple-zeta basis, and MP2 in that and a quadruple-zeta one, in PySCF (7 atoms): 1,681 s on 16 vCPUs (AMD EPYC)."]}